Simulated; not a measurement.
{"series": "He in intermetallic compounds, at vacancies", "what_changes": "the host", "about": "These values are gathered from the members' own records, and the series may have further members that aren't given here. A pair of members is compared in the methods that have both. The methods disagree on it if two put it in opposite orders, each by more than any stated margin, and it's otherwise too close to tell if one is within that margin. Signs are counted likewise. A percentage is null where the mean size is within the margin. Agreement between methods doesn't show that they're right.", "quantities": [{"quantity": "the static solution energy from the guest's element, with the removed atom going to its own pure element, in eV", "methods_and_checks": ["The guest's element is taken as He gas. Calculated in VASP, in an ideal crystal, at r²SCAN's structures, which began from learned potentials' searches. The other methods are single points. We found no sound measurement for this sort of guest and host, so these values are unchecked."], "members": [{"member": "Al₃Sc (Al site)", "r²SCAN": 2.87, "r²SCAN+rVV10": 2.91, "PBEsol": 2.83, "RPBE": 2.7}, {"member": "Al₃Sc (Sc site)", "r²SCAN": 3.26, "r²SCAN+rVV10": 3.29, "PBEsol": 3.15, "RPBE": 3.02}, {"member": "ScAl (Al site)", "r²SCAN": 2.95, "r²SCAN+rVV10": 3.0, "PBEsol": 3.02, "RPBE": 2.74}, {"member": "ScAl (Sc site)", "r²SCAN": 2.45, "r²SCAN+rVV10": 2.49, "PBEsol": 2.37, "RPBE": 2.29}, {"member": "TiAl (Al site)", "note": "That vacancy isn't a plain one: with the guest a host atom takes another element's site. Its own record lists a doubt.", "r²SCAN": 4.45, "r²SCAN+rVV10": 4.49, "PBEsol": 4.07, "RPBE": 4.04}, {"member": "TiAl (Ti site)", "note": "Its own record lists a doubt.", "r²SCAN": 3.18, "r²SCAN+rVV10": 3.22, "PBEsol": 3.0, "RPBE": 2.97}, {"member": "TiAl₃ (Al site)", "note": "Al has 2 kinds of site, and its lowest vacancy found is on the Wyckoff site 2b with or without the guest.", "r²SCAN": 3.48, "r²SCAN+rVV10": 3.51, "PBEsol": 3.39, "RPBE": 3.3}, {"member": "TiAl₃ (Ti site)", "r²SCAN": 3.7, "r²SCAN+rVV10": 3.72, "PBEsol": 3.41, "RPBE": 3.4}, {"member": "CoAl (Al site)", "note": "Its own record lists a doubt.", "r²SCAN": 5.29, "r²SCAN+rVV10": 5.34, "PBEsol": 5.14, "RPBE": 4.88}, {"member": "CoAl (Co site)", "note": "Its own record lists a doubt.", "r²SCAN": 3.14, "r²SCAN+rVV10": 3.15, "PBEsol": 2.95, "RPBE": 2.98}, {"member": "NiAl (Al site)", "note": "That vacancy isn't a plain one: when alone a host atom takes another element's site, and with the guest a host atom takes another element's site.", "r²SCAN": 4.27, "r²SCAN+rVV10": 4.28, "PBEsol": 3.98, "RPBE": 3.99}, {"member": "NiAl (Ni site)", "r²SCAN": 3.05, "r²SCAN+rVV10": 3.06, "PBEsol": 2.87, "RPBE": 2.95}, {"member": "Ni₂Al₃ (Al site)", "note": "Al has 2 kinds of site, and its lowest vacancy found is on the Wyckoff site 1a alone, and on the site 2d with the guest, so the binding energy includes that move. Its own record lists a doubt.", "r²SCAN": 4.8, "r²SCAN+rVV10": 4.86, "PBEsol": 4.6, "RPBE": 4.38}, {"member": "Ni₂Al₃ (Ni site)", "note": "The guest is hardly bound, or repelled, at the places tried near that vacancy, and one further off may bind it more.", "r²SCAN": 3.85, "r²SCAN+rVV10": 3.83, "PBEsol": 3.57, "RPBE": 3.63}, {"member": "Ni₃Al (Al site)", "note": "Its own record lists a doubt.", "r²SCAN": 5.45, "r²SCAN+rVV10": 5.52, "PBEsol": 5.53, "RPBE": 5.14}, {"member": "Ni₃Al (Ni site)", "note": "Its own record lists a doubt.", "r²SCAN": 3.75, "r²SCAN+rVV10": 3.81, "PBEsol": 3.66, "RPBE": 3.51}, {"member": "CuAl₂ (Al site)", "r²SCAN": 2.24, "r²SCAN+rVV10": 2.3, "PBEsol": 2.32, "RPBE": 2.2}, {"member": "CuAl₂ (Cu site)", "note": "That vacancy isn't a plain one: with the guest a host atom takes another element's site.", "r²SCAN": 2.83, "r²SCAN+rVV10": 2.89, "PBEsol": 2.9, "RPBE": 2.65}, {"member": "NbAl₃ (Al site)", "note": "Al has 2 kinds of site, and its lowest vacancy found is on the Wyckoff site 2b with or without the guest.", "r²SCAN": 3.93, "r²SCAN+rVV10": 3.97, "PBEsol": 3.73, "RPBE": 3.66}, {"member": "NbAl₃ (Nb site)", "r²SCAN": 3.81, "r²SCAN+rVV10": 3.82, "PBEsol": 3.36, "RPBE": 3.42}, {"member": "Mo₃Al (Al site)", "r²SCAN": 6.2, "r²SCAN+rVV10": 6.25, "PBEsol": 6.03, "RPBE": 5.95}, {"member": "Mo₃Al (Mo site)", "r²SCAN": 4.86, "r²SCAN+rVV10": 4.94, "PBEsol": 4.73, "RPBE": 4.64}, {"member": "RuAl (Al site)", "note": "That vacancy isn't a plain one: when alone a host atom takes another element's site, and with the guest a host atom takes another element's site.", "r²SCAN": 5.54, "r²SCAN+rVV10": 5.6, "PBEsol": 5.35, "RPBE": 5.26}, {"member": "RuAl (Ru site)", "r²SCAN": 3.36, "r²SCAN+rVV10": 3.42, "PBEsol": 3.19, "RPBE": 3.2}, {"member": "Ru₂Al₃ (Al site)", "note": "Al has 2 kinds of site, and its lowest vacancy found is on the Wyckoff site 4e with or without the guest.", "r²SCAN": 4.99, "r²SCAN+rVV10": 5.03, "PBEsol": 4.71, "RPBE": 4.63}, {"member": "Ru₂Al₃ (Ru site)", "r²SCAN": 4.22, "r²SCAN+rVV10": 4.25, "PBEsol": 3.83, "RPBE": 3.91}, {"member": "RhAl (Al site)", "note": "Its own record lists a doubt.", "r²SCAN": 3.74, "r²SCAN+rVV10": 3.8, "PBEsol": 3.76, "RPBE": 3.55}, {"member": "RhAl (Rh site)", "note": "Its own record lists a doubt.", "r²SCAN": 3.54, "r²SCAN+rVV10": 3.56, "PBEsol": 3.29, "RPBE": 3.37}, {"member": "OsAl (Al site)", "note": "That vacancy isn't a plain one: when alone a host atom takes another element's site, and with the guest a host atom takes another element's site.", "r²SCAN": 4.94, "r²SCAN+rVV10": 5.0, "PBEsol": 4.69, "RPBE": 4.64}, {"member": "OsAl (Os site)", "r²SCAN": 3.11, "r²SCAN+rVV10": 3.17, "PBEsol": 2.88, "RPBE": 2.91}, {"member": "IrAl (Al site)", "note": "Its own record lists a doubt.", "r²SCAN": 3.06, "r²SCAN+rVV10": 3.09, "PBEsol": 3.1, "RPBE": 3.01}, {"member": "IrAl (Ir site)", "note": "Its own record lists a doubt.", "r²SCAN": 2.28, "r²SCAN+rVV10": 2.3, "PBEsol": 2.08, "RPBE": 2.25}, {"member": "AuAl₂ (Al site)", "note": "The guest is hardly bound, or repelled, at the places tried near that vacancy, and one further off may bind it more.", "r²SCAN": 2.97, "r²SCAN+rVV10": 3.03, "PBEsol": 2.87, "RPBE": 2.6}, {"member": "AuAl₂ (Au site)", "note": "The guest is hardly bound, or repelled, at the places tried near that vacancy, and one further off may bind it more.", "r²SCAN": 4.25, "r²SCAN+rVV10": 4.2, "PBEsol": 3.87, "RPBE": 3.86}], "agreement": {"margin": 0.03, "all methods": {"on_each_member's_sign": {"agree": 34, "disagree": 0}, "on_each_pair's_order": {"agree": 518, "disagree": 20, "too_close_to_tell": 23}}, "r²SCAN+rVV10 against r²SCAN": {"on_each_member's_sign": {"agree": 34, "disagree": 0}, "on_each_pair's_order": {"agree": 545, "disagree": 0, "too_close_to_tell": 16}, "mean_difference": 0.0379, "mean_absolute_difference_as_percent_of_the_mean_size": 1.1, "mean_absolute_difference_in_changes_between_members_as_percent_of_their_mean_size": 2.5}, "PBEsol against r²SCAN": {"on_each_member's_sign": {"agree": 34, "disagree": 0}, "on_each_pair's_order": {"agree": 527, "disagree": 16, "too_close_to_tell": 18}, "mean_difference": -0.164, "mean_absolute_difference_as_percent_of_the_mean_size": 4.9, "mean_absolute_difference_in_changes_between_members_as_percent_of_their_mean_size": 14.2}, "RPBE against r²SCAN": {"on_each_member's_sign": {"agree": 34, "disagree": 0}, "on_each_pair's_order": {"agree": 537, "disagree": 7, "too_close_to_tell": 17}, "mean_difference": -0.241, "mean_absolute_difference_as_percent_of_the_mean_size": 6.3, "mean_absolute_difference_in_changes_between_members_as_percent_of_their_mean_size": 10.7}}}, {"quantity": "the static binding energy of an interstitial guest to the vacancy, positive where they attract, in eV", "methods_and_checks": ["Calculated in VASP, in an ideal crystal, at r²SCAN's structures, which began from learned potentials' searches. The other methods are single points. We found no sound measurement for this sort of guest and host, so these values are unchecked."], "members": [{"member": "Al₃Sc (Al site)", "r²SCAN": 1.7, "r²SCAN+rVV10": 1.71, "PBEsol": 1.54, "RPBE": 1.62}, {"member": "Al₃Sc (Sc site)", "r²SCAN": 2.27, "r²SCAN+rVV10": 2.28, "PBEsol": 2.12, "RPBE": 2.11}, {"member": "ScAl (Al site)", "r²SCAN": 1.42, "r²SCAN+rVV10": 1.41, "PBEsol": 1.29, "RPBE": 1.51}, {"member": "ScAl (Sc site)", "r²SCAN": 1.75, "r²SCAN+rVV10": 1.76, "PBEsol": 1.71, "RPBE": 1.76}, {"member": "TiAl (Al site)", "note": "That vacancy isn't a plain one: with the guest a host atom takes another element's site. Its own record lists a doubt.", "r²SCAN": 2.16, "r²SCAN+rVV10": 2.17, "PBEsol": 2.09, "RPBE": 2.23}, {"member": "TiAl (Ti site)", "note": "Its own record lists a doubt.", "r²SCAN": 2.43, "r²SCAN+rVV10": 2.45, "PBEsol": 2.26, "RPBE": 2.38}, {"member": "TiAl₃ (Al site)", "note": "Al has 2 kinds of site, and its lowest vacancy found is on the Wyckoff site 2b with or without the guest.", "r²SCAN": 2.57, "r²SCAN+rVV10": 2.58, "PBEsol": 2.35, "RPBE": 2.47}, {"member": "TiAl₃ (Ti site)", "r²SCAN": 2.52, "r²SCAN+rVV10": 2.54, "PBEsol": 2.36, "RPBE": 2.48}, {"member": "CoAl (Al site)", "note": "Its own record lists a doubt.", "r²SCAN": 3.84, "r²SCAN+rVV10": 3.86, "PBEsol": 3.41, "RPBE": 3.56}, {"member": "CoAl (Co site)", "note": "Its own record lists a doubt.", "r²SCAN": 3.78, "r²SCAN+rVV10": 3.8, "PBEsol": 3.51, "RPBE": 3.58}, {"member": "NiAl (Al site)", "note": "That vacancy isn't a plain one: when alone a host atom takes another element's site, and with the guest a host atom takes another element's site.", "r²SCAN": 3.04, "r²SCAN+rVV10": 3.08, "PBEsol": 2.9, "RPBE": 2.87}, {"member": "NiAl (Ni site)", "r²SCAN": 3.07, "r²SCAN+rVV10": 3.11, "PBEsol": 2.94, "RPBE": 2.92}, {"member": "Ni₂Al₃ (Al site)", "note": "Al has 2 kinds of site, and its lowest vacancy found is on the Wyckoff site 1a alone, and on the site 2d with the guest, so the binding energy includes that move. Its own record lists a doubt.", "r²SCAN": 0.13, "r²SCAN+rVV10": 0.1, "PBEsol": 0.05, "RPBE": 0.05}, {"member": "Ni₂Al₃ (Ni site)", "note": "The guest is hardly bound, or repelled, at the places tried near that vacancy, and one further off may bind it more.", "r²SCAN": 0.01, "r²SCAN+rVV10": 0.0, "PBEsol": -0.01, "RPBE": 0.0}, {"member": "Ni₃Al (Al site)", "note": "Its own record lists a doubt.", "r²SCAN": 2.74, "r²SCAN+rVV10": 2.77, "PBEsol": 2.56, "RPBE": 2.71}, {"member": "Ni₃Al (Ni site)", "note": "Its own record lists a doubt.", "r²SCAN": 2.27, "r²SCAN+rVV10": 2.3, "PBEsol": 2.17, "RPBE": 2.31}, {"member": "CuAl₂ (Al site)", "r²SCAN": 1.38, "r²SCAN+rVV10": 1.43, "PBEsol": 1.42, "RPBE": 1.3}, {"member": "CuAl₂ (Cu site)", "note": "That vacancy isn't a plain one: with the guest a host atom takes another element's site.", "r²SCAN": 0.6, "r²SCAN+rVV10": 0.58, "PBEsol": 0.48, "RPBE": 0.56}, {"member": "NbAl₃ (Al site)", "note": "Al has 2 kinds of site, and its lowest vacancy found is on the Wyckoff site 2b with or without the guest.", "r²SCAN": 2.41, "r²SCAN+rVV10": 2.42, "PBEsol": 2.18, "RPBE": 2.23}, {"member": "NbAl₃ (Nb site)", "r²SCAN": 2.89, "r²SCAN+rVV10": 2.9, "PBEsol": 2.73, "RPBE": 2.77}, {"member": "Mo₃Al (Al site)", "r²SCAN": 2.69, "r²SCAN+rVV10": 2.72, "PBEsol": 2.56, "RPBE": 2.71}, {"member": "Mo₃Al (Mo site)", "r²SCAN": 3.59, "r²SCAN+rVV10": 3.62, "PBEsol": 3.45, "RPBE": 3.56}, {"member": "RuAl (Al site)", "note": "That vacancy isn't a plain one: when alone a host atom takes another element's site, and with the guest a host atom takes another element's site.", "r²SCAN": 2.99, "r²SCAN+rVV10": 3.03, "PBEsol": 2.94, "RPBE": 2.99}, {"member": "RuAl (Ru site)", "r²SCAN": 3.1, "r²SCAN+rVV10": 3.14, "PBEsol": 3.06, "RPBE": 3.12}, {"member": "Ru₂Al₃ (Al site)", "note": "Al has 2 kinds of site, and its lowest vacancy found is on the Wyckoff site 4e with or without the guest.", "r²SCAN": 2.6, "r²SCAN+rVV10": 2.63, "PBEsol": 2.5, "RPBE": 2.57}, {"member": "Ru₂Al₃ (Ru site)", "r²SCAN": 2.75, "r²SCAN+rVV10": 2.79, "PBEsol": 2.66, "RPBE": 2.72}, {"member": "RhAl (Al site)", "note": "Its own record lists a doubt.", "r²SCAN": 3.85, "r²SCAN+rVV10": 3.92, "PBEsol": 3.73, "RPBE": 3.65}, {"member": "RhAl (Rh site)", "note": "Its own record lists a doubt.", "r²SCAN": 3.97, "r²SCAN+rVV10": 4.04, "PBEsol": 3.96, "RPBE": 3.81}, {"member": "OsAl (Al site)", "note": "That vacancy isn't a plain one: when alone a host atom takes another element's site, and with the guest a host atom takes another element's site.", "r²SCAN": 3.24, "r²SCAN+rVV10": 3.3, "PBEsol": 3.24, "RPBE": 3.21}, {"member": "OsAl (Os site)", "r²SCAN": 3.41, "r²SCAN+rVV10": 3.46, "PBEsol": 3.4, "RPBE": 3.38}, {"member": "IrAl (Al site)", "note": "Its own record lists a doubt.", "r²SCAN": 4.27, "r²SCAN+rVV10": 4.33, "PBEsol": 4.13, "RPBE": 4.0}, {"member": "IrAl (Ir site)", "note": "Its own record lists a doubt.", "r²SCAN": 4.3, "r²SCAN+rVV10": 4.36, "PBEsol": 4.25, "RPBE": 4.08}, {"member": "AuAl₂ (Al site)", "note": "The guest is hardly bound, or repelled, at the places tried near that vacancy, and one further off may bind it more.", "r²SCAN": 0.03, "r²SCAN+rVV10": 0.03, "PBEsol": 0.01, "RPBE": 0.04}, {"member": "AuAl₂ (Au site)", "note": "The guest is hardly bound, or repelled, at the places tried near that vacancy, and one further off may bind it more.", "r²SCAN": -0.08, "r²SCAN+rVV10": -0.09, "PBEsol": -0.08, "RPBE": -0.09}], "agreement": {"margin": 0.03, "all methods": {"on_each_member's_sign": {"agree": 32, "disagree": 0, "too_close_to_tell": 2}, "on_each_pair's_order": {"agree": 538, "disagree": 7, "too_close_to_tell": 16}}, "r²SCAN+rVV10 against r²SCAN": {"on_each_member's_sign": {"agree": 32, "disagree": 0, "too_close_to_tell": 2}, "on_each_pair's_order": {"agree": 551, "disagree": 0, "too_close_to_tell": 10}, "mean_difference": 0.0247, "mean_absolute_difference_as_percent_of_the_mean_size": 1.2, "mean_absolute_difference_in_changes_between_members_as_percent_of_their_mean_size": 2.1}, "PBEsol against r²SCAN": {"on_each_member's_sign": {"agree": 32, "disagree": 0, "too_close_to_tell": 2}, "on_each_pair's_order": {"agree": 542, "disagree": 4, "too_close_to_tell": 15}, "mean_difference": -0.112, "mean_absolute_difference_as_percent_of_the_mean_size": 4.7, "mean_absolute_difference_in_changes_between_members_as_percent_of_their_mean_size": 7.2}, "RPBE against r²SCAN": {"on_each_member's_sign": {"agree": 32, "disagree": 0, "too_close_to_tell": 2}, "on_each_pair's_order": {"agree": 540, "disagree": 4, "too_close_to_tell": 17}, "mean_difference": -0.0741, "mean_absolute_difference_as_percent_of_the_mean_size": 3.6, "mean_absolute_difference_in_changes_between_members_as_percent_of_their_mean_size": 7.8}}}]}